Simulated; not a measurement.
{"material": "I4₁/a SrWO₄(001) on P-4m2 AlInP₂(001) [zincblende (100)]", "family": "junctions of semiconductors and insulators", "design": {"substrate": "AlInP2", "film": "SrWO4", "fit": 1}, "method": "One abrupt interface between two stoichiometric slabs in vacuum, at 0 K, with the film strained to the substrate. Indices are on the axes of each space group's standard setting. Each crystal was relaxed beforehand in r²SCAN+rVV10 in VASP. The learned potential PET-MAD ranked its faces and endings, and with D3 chose the arrangement, and but for magnetic metals and some other magnets set the film's thinning and inner displacements and each slab's far face, which DFT holds as they are. r²SCAN+rVV10 in our DFT code (PAW, 480 eV, dipole correction) relaxed up to 6 Å on each side of the interface, and the same atoms of each slab alone, for up to three pairs of endings. The values are those of the pair with the highest work of separation less the cost of its two cuts, which is the potential's less what the bare slabs gain in DFT. Band edges are those of the unstrained bulk crystals in HSE06, plus any spin–orbit shift from r²SCAN in VASP, lined up by the atoms' potentials in each slab's middle, and followed to the interface along any field there.", "check_against_measurements": {"summary": "The valence offsets were compared with published measurements on 103 pairs, whatever face was measured, and the conduction offsets on 40, many of them derived from measured gaps. They were 0.91 and 0.93 eV off (root mean square). Half of the valence offsets were within 0.38 eV, but 19 missed by over 1 eV, and the worst by 3.9 eV. Sorted afterwards, those with a face that is said to be made neutral by a partly filled plane, or with a warning of a field, did no better than predicting no change, and those with a gap of over 6 eV were about 1.2 eV off. The work and the dipole are unchecked. About a fifth of the library was added after this comparison: most of its magnets, ordered alloys and semimetals, every crystal of over 24 atoms, and those with Pr, Nd or a noble gas.", "properties": {"valence offset": {"bar": "missed, with a mean error in a change of 0.92 eV, against a bar of 0.35 and 1.76 for predicting no change", "least_change_taken_as_resolved": "0.95 eV"}, "conduction offset": {"bar": "missed, with a mean error in a change of 0.70 eV, against a bar of 0.35 and 1.42 for predicting no change", "least_change_taken_as_resolved": "0.95 eV"}}}, "warnings": ["Under this face, AlInP₂'s ordered cell has planes with unlike shares of In and Al, where a random alloy's are alike. So its bare levels and the values belong to this ordering and ending, and needn't be the alloy's.", "AlInP₂ is a small ordered cell, which stands for a crystal whose mixed atoms are usually disordered. Its gap and band edges may differ from a random one's by a few tenths of an eV.", "Nothing tests how far the two crystals would react in time, or whether this interface could be grown. Other faces, endings or oxygen contents can give very different values."], "caution": "Some of these results are doubtful; see the notes after them.", "substrate": {"formula": "AlInP2", "space_group": "P-4m2", "lattice_lengths_A": [4.0, 4.0, 5.688], "face": "(001)", "cells_in_the_ending": 2, "outer_planes_before_relaxing": "In, P₂ at 1.5 Å, Al₂ at 2.8 Å", "on_the_relaxed_bare_face": "each element's outermost atom lies at a depth of 0.0 Å for In, 0.3 Å for P and 1.7 Å for Al", "hse06_gap_eV": 2.19, "r2scan_rvv10_gap_without_spin_orbit_coupling_eV": 1.84, "spin_orbit_coupling_included": true, "bare_ionisation_energy_eV": 5.24, "bare_electron_affinity_eV": 3.06}, "film": {"formula": "SrWO4", "space_group": "I4_1/a", "lattice_lengths_A": [5.406, 5.406, 11.843], "face": "(001)", "cells_in_the_ending": 1, "outer_planes_before_relaxing": "O₂, SrW at 1.0 Å, O₂ at 2.0 Å, O₂ at 3.0 Å", "on_the_relaxed_bare_face": "each element's outermost atom lies at a depth of 0.0 Å for O, 1.0 Å for Sr and 1.0 Å for W", "note": "The lattice lengths are the unstrained crystal's, and the bare levels the strained film's.", "hse06_gap_eV": 5.95, "r2scan_rvv10_gap_without_spin_orbit_coupling_eV": 4.91, "spin_orbit_coupling_included": true, "bare_ionisation_energy_eV": 8.31, "bare_electron_affinity_eV": 2.36}, "fit": "1 cell of SrWO₄(001) on 2 of AlInP₂(001), with [010] along [110], in 32.0 Å² and 74 atoms; the film is strained by +4.6% and +4.6% in the plane and −4.1% along its normal", "values": {"valence_offset_eV": -3.72, "conduction_offset_eV": 0.04, "work_of_separation_J_per_m2": 0.84, "shortest_distance_across_A": 2.34, "interface_dipole_eV": -0.65, "alignment": "between types I and II, as the two conduction edges are nearly level"}, "standard_errors": {}, "definitions": {"valence_offset_eV": "The film's valence edge less the substrate's.", "conduction_offset_eV": "The film's conduction edge less the substrate's.", "work_of_separation_J_per_m2": "The energy to part the interface into two relaxed slabs, with the film still strained.", "shortest_distance_across_A": "The shortest distance between an atom of the substrate and one of the film.", "interface_dipole_eV": "How far joining raises the film's levels against the substrate's, from where a common vacuum level puts them."}, "search": ["the learned potential PET-MAD, with D3's dispersion, relaxed 32 placings, and has a work of separation of 0.90 J/m² for this one", "AlInP₂(001) is made neutral by a partly filled outer plane, and ends, before relaxing and in 2 cells of its face, in In, P₂ at 1.5 Å, Al₂ at 2.8 Å", "SrWO₄ ends, before relaxing and in one cell of its face, in O₂, SrW at 1.0 Å, O₂ at 2.0 Å, O₂ at 3.0 Å", "AlInP₂'s indices are on its ordered cell's axes, and its (001) is the (100) face of its parent zincblende"], "other_endings": [], "bonding": "shortest distance across 2.34 Å (O–In, the film's atom first); contacts within 1.17 times their covalent radii and 0.7 Å of both atoms' shortest: O–In 6.3 per nm² at 2.34 Å, Sr–P 6.3 per nm² at 3.48 Å", "structure": {"cell_A": [[4.0, 4.0, 0.0], [-4.0, 4.0, 0.0], [0.0, 0.0, 56.0]], "symbols": "In P P Al Al P P In In P P Al Al P P In In P P Al Al P P In In P P Al Al P P In O O Sr W O O O O Sr W O O O O Sr W O O O O Sr W O O O O Sr W O O O O Sr W O O O O Sr W O O", "substrate_atoms": 32, "positions_from_the_learned_potential_A": [[-0.0, 0.01, 7.42], [-0.0, 5.65, 7.72], [-0.0, 2.36, 7.72], [2.0, 2.0, 9.08], [2.0, 6.0, 9.08], [2.02, 4.0, 10.4], [-2.02, 4.0, 10.4], [0.0, 0.0, 11.94], [0.0, 4.0, 11.94], [-0.0, 6.0, 13.49], [0.0, 2.0, 13.49], [2.0, 2.0, 14.79], [2.0, 6.0, 14.79], [2.0, 4.0, 16.08], [-2.0, 4.0, 16.08], [0.0, 0.0, 17.63], [0.0, 4.0, 17.63], [-0.0, 6.0, 19.18], [0.0, 2.0, 19.18], [2.0, 2.0, 20.48], [2.0, 6.0, 20.48], [2.0, 4.0, 21.77], [-2.0, 4.0, 21.77], [4.0, 4.0, 23.36], [-0.0, 4.0, 23.31], [-0.03, 5.96, 24.87], [0.02, 2.04, 24.87], [2.0, 2.0, 26.24], [2.0, 6.0, 26.14], [2.35, 4.07, 27.51], [-2.36, 3.93, 27.51], [-0.01, 3.99, 28.03], [1.76, 4.53, 48.57], [-1.79, 3.45, 48.58], [1.98, 2.0, 47.56], [1.99, 5.99, 47.61], [0.44, 6.31, 46.69], [-0.46, 1.69, 46.69], [1.46, 3.64, 45.7], [-1.49, 4.35, 45.7], [3.99, 4.0, 44.75], [-0.01, 3.99, 44.75], [0.35, 5.45, 43.78], [-0.37, 2.53, 43.78], [-2.33, 4.52, 42.87], [2.31, 3.46, 42.87], [1.99, 5.99, 41.89], [1.99, 1.99, 41.89], [0.52, 2.32, 40.91], [-0.54, 5.67, 40.91], [-2.54, 3.67, 40.04], [2.52, 4.32, 40.03], [-0.01, 3.99, 39.05], [3.99, 3.99, 39.05], [0.31, 1.46, 38.08], [-0.33, 6.52, 38.07], [1.67, 4.52, 37.2], [-1.69, 3.46, 37.2], [1.99, 1.99, 36.22], [1.99, 5.99, 36.22], [0.52, 6.32, 35.24], [-0.54, 1.67, 35.24], [1.46, 3.62, 34.31], [-1.48, 4.38, 34.3], [3.99, 4.0, 33.39], [-0.01, 3.99, 33.36], [0.37, 5.44, 32.37], [-0.39, 2.54, 32.38], [-2.39, 4.52, 31.43], [2.38, 3.47, 31.43], [1.99, 5.99, 30.48], [1.99, 2.0, 30.49], [0.47, 2.38, 29.62], [-0.48, 5.62, 29.61]], "relaxed_positions_A": [[-0.0, 0.01, 7.42], [-0.0, 5.65, 7.72], [-0.0, 2.36, 7.72], [2.0, 2.0, 9.08], [2.0, 6.0, 9.08], [2.02, 4.0, 10.4], [-2.02, 4.0, 10.4], [0.0, 0.0, 11.94], [0.0, 4.0, 11.94], [0.0, 6.0, 13.49], [0.0, 2.0, 13.49], [2.0, 2.0, 14.79], [2.0, 6.0, 14.79], [2.0, 4.0, 16.08], [-2.0, 4.0, 16.08], [0.0, 0.0, 17.63], [0.0, 4.0, 17.63], [0.0, 6.0, 19.18], [0.0, 2.0, 19.18], [2.0, 2.0, 20.48], [2.0, 6.0, 20.48], [2.0, 4.0, 21.77], [-2.0, 4.0, 21.77], [4.0, 4.0, 23.34], [0.0, 4.0, 23.3], [-0.03, 5.97, 24.87], [0.02, 2.03, 24.87], [2.0, 2.0, 26.23], [2.0, 6.0, 26.13], [2.35, 4.08, 27.53], [-2.36, 3.92, 27.53], [-0.0, 4.0, 28.01], [1.77, 4.53, 48.54], [-1.79, 3.45, 48.55], [1.99, 2.0, 47.53], [1.99, 6.0, 47.57], [0.45, 6.31, 46.65], [-0.46, 1.69, 46.66], [1.47, 3.64, 45.67], [-1.48, 4.36, 45.67], [3.99, 4.0, 44.72], [-0.01, 4.0, 44.72], [0.35, 5.45, 43.74], [-0.36, 2.53, 43.74], [-2.32, 4.52, 42.84], [2.32, 3.47, 42.84], [1.99, 6.0, 41.86], [1.99, 2.0, 41.86], [0.52, 2.32, 40.88], [-0.54, 5.68, 40.88], [-2.54, 3.68, 40.0], [2.52, 4.32, 40.0], [-0.01, 4.0, 39.02], [3.99, 4.0, 39.02], [0.32, 1.47, 38.04], [-0.32, 6.52, 38.04], [1.68, 4.52, 37.16], [-1.68, 3.47, 37.16], [1.99, 2.0, 36.18], [1.99, 6.0, 36.18], [0.52, 6.32, 35.2], [-0.54, 1.68, 35.2], [1.46, 3.63, 34.31], [-1.47, 4.37, 34.3], [4.0, 4.0, 33.34], [-0.0, 4.0, 33.34], [0.37, 5.45, 32.36], [-0.38, 2.55, 32.36], [-2.36, 4.52, 31.45], [2.36, 3.47, 31.45], [2.0, 6.0, 30.41], [2.0, 2.0, 30.5], [0.48, 2.36, 29.6], [-0.49, 5.64, 29.6]], "largest_force_eV_per_A": 0.01}, "notes_on_the_results": {"known_limit": "Our DFT code often warns that a k-mesh, which is shifted off Γ, lacks the crystal's symmetry. For 107 bulk crystals with that warning, the HSE06 gaps were within 0.1 eV of VASP's. Its effect on the slabs is untested. ", "warnings": ["AlInP₂'s bare levels, and so the dipole, are those of its partly filled plane, and may be far from a real surface's. So may the line-up, where the crystals hardly bond.", "In the slab of SrWO₄, the elements' potentials have shifted from the bulk's by amounts that differ by 0.50 eV, and their mean places its edges."]}, "run_times": ["structure search with the learned potential PET-MAD and D3 (74 atoms): 173 s on 16 vCPUs (AMD EPYC).", "r²SCAN+rVV10 potentials and edges of a bulk crystal in our DFT code, 2 runs (4 to 12 atoms): 5 to 6 s each on 16 vCPUs (AMD EPYC).", "HSE06 band edges of a bulk crystal in our DFT code, 2 runs (4 to 12 atoms): 7 to 15 s each on 16 vCPUs (AMD EPYC, Intel Xeon).", "r²SCAN+rVV10 relaxation of a slab in our DFT code, 3 runs (32 to 74 atoms): 35 to 376 s each on 16 vCPUs (AMD EPYC, Intel Xeon).", "r²SCAN+rVV10 single point of a slab in our DFT code, 3 runs (32 to 74 atoms): 12 to 51 s each on 16 vCPUs (AMD EPYC, Intel Xeon)."]}